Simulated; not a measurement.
{"formula": "Tl3CmBr6", "space_group": "P2_1/c", "property": "orbital make-up of the electronic states", "method": {"name": "r²SCAN+rVV10, with Löwdin's projections of the states", "program": "our DFT code", "known_error": "In our tests on 61 crystals, our DFT code and VASP agreed within 0.05 eV on a centre and 1 point on a share nine times in ten, but another choice of orbitals often changes a share by 10 to 60% of itself, and typically moves a centre by 0.1 eV, or by 0.3 for an early metal's d and 0.7 for a metal's p."}, "notes": ["Our DFT code projects the states on free atoms' orbitals, made orthogonal by Löwdin's method, and our own script averages over energy, so counts and shares are approximate.", "A shell's centre is the mean energy of the middle 80% of its filled states, over all its element's atoms, and its marks are the means around their 10% and 90% points. Its count includes its share of the bonds, so a formally empty shell has one too.", "Energies are from the valence-band top, and states are counted down to −12 eV, or −17 for Tl 6s, Tl 6p, Cm 6d and Br 4p. A shell may have gaps between its marks, so its centre is a mean and needn't be a level. Weight in a distant band can pull a mark far out, and the centre too.", "In reality the 5f states of Cm are much changed by spin–orbit coupling and by correlation, which are left out, so their figures are only a rough guide.", "The shares of the highest filled and the lowest empty state are means over any states that are degenerate with them. Those within 0.3 eV can differ, since a flatter band nearby can outweigh that state.", "The rest of the states lies in shells that aren't named, such as most elements' outer s, or in no orbital, as between the atoms. Most metals' empty p shells aren't projected on, so their neighbours' counts and shares take in part of that weight.", "The d shell of Cm is wide enough to take in part of the neighbours' states, so its weight in the filled states can be too high.", "These states are calculated without spin–orbit coupling, which would split Br 4p and Tl 6p.", "The remaining notes are on the crystal's structure and ground state.", "Nearly all the compounds of Cm from which the hull is built are copies of like elements' compounds, so a missing competing phase is likelier than usual.", "Without spin–orbit coupling, the gap in r²SCAN+rVV10 of a halide of Tl or Pb is typically about 10% too narrow.", "With spin–orbit coupling a gap in r²SCAN+rVV10 is usually too narrow, so it needn't be nearer the real one than the gap without.", "r²SCAN+rVV10 can choose the wrong magnetic order, or give one to a crystal that really has none."], "caution": "The crystal's structure or ground state is in some doubt; see the notes after the results.", "values": {"filled_shells": {"Tl 6s": {"electrons_per_atom": 2.0, "centre_eV": -3.48, "lower_mark_eV": -4.8, "upper_mark_eV": -0.5}, "Tl 6p": {"electrons_per_atom": 0.8, "centre_eV": null, "lower_mark_eV": null, "upper_mark_eV": -1.3}, "Cm 6d": {"electrons_per_atom": 1.8, "centre_eV": null, "lower_mark_eV": null, "upper_mark_eV": -1.3}, "Cm 5f": {"electrons_per_atom": 7.1, "centre_eV": -2.22, "lower_mark_eV": -2.6, "upper_mark_eV": -1.3}, "Br 4p": {"electrons_per_atom": 5.3, "centre_eV": -1.74, "lower_mark_eV": -3.2, "upper_mark_eV": -0.7}}, "shares_within_0.3_eV_of_the_valence_band_top_percent": {"Br 4p": 68, "Tl 6s": 23, "Cm 5f": 5, "Cm 6d": 1, "Tl 6p": 1, "the rest": 1}, "shares_within_0.3_eV_of_the_conduction_band_bottom_percent": {"Cm 5f": 95, "Tl 6p": 2, "Br 4p": 2, "the rest": 1}, "shares_of_the_highest_filled_state_percent": {"Br 4p": 69, "Tl 6s": 24, "Cm 5f": 6, "Tl 6p": 1, "the rest": 1}, "shares_of_the_lowest_empty_state_percent": {"Cm 5f": 95, "Tl 6p": 4, "the rest": 1}, "other_spins_edge_below_the_valence_band_top_eV": 0.23, "other_spins_edge_above_the_conduction_band_bottom_eV": 0.42, "top_and_bottom_have_opposite_spins": true}, "structure": {"cell": {"a": 7.452, "b": 8.62, "c": 12.658, "beta": 120.33}, "sites": [["Tl", "2a", 0, 0, 0], ["Tl", "4e", 0.1932, 0.1004, 0.7422], ["Cm", "2d", 0.5, 0, 0.5], ["Br", "4e", 0.1286, 0.1596, 0.4491], ["Br", "4e", 0.2797, 0.713, 0.4228], ["Br", "4e", 0.4194, 0.0635, 0.2588]], "relaxed_in": "r²SCAN+rVV10", "starting_structure": "a guess, made by putting other elements into another crystal's structure, with its cell estimated from like compounds, by learned potentials and a fit to DFT's volumes"}, "ground_state": {"method": "r²SCAN+rVV10", "program": "our DFT code", "energy_above_hull_meV_per_atom": 43, "magnetic_order": "ferromagnetic", "kind_of_order_is_decided_in_this_method": false}, "notes_on_the_results": {"notes": ["Part of Tl 6p lies far down, among the s bands, which pull its lower mark down to −14.0 eV, and can pull its centre too, which comes out at −4.07 eV, so neither is given as a value.", "Part of Cm 6d lies far down, among the s bands, which pull its lower mark down to −14.0 eV, and can pull its centre too, which comes out at −3.89 eV, so neither is given as a value.", "The remaining notes are on the crystal's structure and ground state.", "The magnetic order is undecided, since the lowest states are too close to rank with confidence. The spins lie 7.5 Å or more apart and hardly couple, so they would be paramagnetic at all but the lowest temperatures."]}, "run_times": {"this_property": ["Our DFT code, r²SCAN+rVV10 single point with density of states (20 atoms, 36 k-points, 280-point k-mesh for the density of states, spin-polarised): 4.1 min on 16 vCPUs (Intel Xeon)."]}}